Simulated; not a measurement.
{"formula": "Zn2AuGaTe4", "space_group": "I-42m", "property": "Raman spectrum", "method": {"name": "harmonic modes at Γ, from force constants by displacements in r²SCAN+rVV10, and Born charges and Raman tensors by perturbation theory in r²SCAN, with Placzek's formula for a powder's areas at 532 nm and 300 K, off resonance", "program": "The DFT code, with our own scripts for the modes, their symmetries and their areas", "known_error": "In our tests on 40 insulators, half of 110 measured Raman lines were met within 1.4%, and nine in ten within 7%; the line of largest area was the one that is measured strongest in 8 of 10 crystals (whose spectra we took from memory), and no efficiency was set against a measured one."}, "notes": ["Strongest means of largest area. Widths aren't calculated, and a narrow line may stand taller.", "Only a few kinds of bond are examined in naming a mode's motion, so it may also stretch others.", "Stability away from Γ wasn't calculated.", "The values leave out spin–orbit coupling.", "The remaining notes are on the crystal's structure and ground state.", "Without spin–orbit coupling, a narrow gap in r²SCAN+rVV10 of a compound of Sb, Te, Hg or Tl can be too wide as well as too narrow.", "With spin–orbit coupling a gap in r²SCAN+rVV10 is usually too narrow, so it needn't be nearer the real one than the gap without."], "caution": "Some of these results are doubtful; see the notes after them.", "structure": {"cell": {"a": 6.161, "c": 12.129}, "sites": [["Au", "2a", 0, 0, 0], ["Zn", "4d", 0, 0.5, 0.25], ["Ga", "2b", 0, 0, 0.5], ["Te", "8i", 0.2562, 0.2562, 0.1274]], "relaxed_in": "r²SCAN+rVV10", "starting_structure": "a guess, made by putting other elements into a known structure and scaling its cell"}, "values": {"lines_allowed_by_symmetry": 14, "strongest_line_cm-1": 140, "strongest_line_percent_of_area": 60, "strongest_line_efficiency_1e-9_per_cm_per_sr": 8600, "total_efficiency_1e-9_per_cm_per_sr": 14000, "lines": [{"frequency_cm-1": 33, "symmetry": "E", "area_percent_of_strongest": null, "kinetic_energy_and_motion": "Au 46%, Te 35%, Zn 19%"}, {"frequency_cm-1": 46, "symmetry": "B2", "area_percent_of_strongest": null, "kinetic_energy_and_motion": "Au 59%, Te 26%"}, {"frequency_cm-1": 65, "symmetry": "B1", "area_percent_of_strongest": 6, "kinetic_energy_and_motion": "Zn 57%, Te 43%"}, {"frequency_cm-1": 69, "symmetry": "E", "area_percent_of_strongest": 17, "kinetic_energy_and_motion": "Te 53%, Zn 22%, Ga 22%"}, {"frequency_cm-1": 119, "symmetry": "E", "area_percent_of_strongest": 7, "kinetic_energy_and_motion": "Te 49%, Au 28%, Zn 21%"}, {"frequency_cm-1": 129, "symmetry": "B2", "area_percent_of_strongest": 16, "kinetic_energy_and_motion": "Te 65%, Au 20%"}, {"frequency_cm-1": 140, "symmetry": "A1", "area_percent_of_strongest": 100, "kinetic_energy_and_motion": "Te 100%"}, {"frequency_cm-1": 147, "symmetry": "A1", "area_percent_of_strongest": 7, "kinetic_energy_and_motion": "Te 100%"}, {"frequency_cm-1": 174, "symmetry": "E", "area_percent_of_strongest": 7, "kinetic_energy_and_motion": "Zn 66%, Te 33%; stretches Zn–Te"}, {"frequency_cm-1": 176, "symmetry": "B2", "area_percent_of_strongest": "<1", "kinetic_energy_and_motion": "Zn 80%, Te 20%; stretches Zn–Te"}, {"frequency_cm-1": 180, "symmetry": "B1", "area_percent_of_strongest": "<1", "kinetic_energy_and_motion": "Te 57%, Zn 43%; stretches Zn–Te"}, {"frequency_cm-1": 180, "symmetry": "E", "area_percent_of_strongest": 2, "kinetic_energy_and_motion": "Zn 58%, Te 42%; stretches Zn–Te"}, {"frequency_cm-1": 202, "symmetry": "E", "area_percent_of_strongest": 2, "kinetic_energy_and_motion": "Ga 68%, Te 31%; stretches Ga–Te"}, {"frequency_cm-1": 212, "symmetry": "B2", "area_percent_of_strongest": 2, "kinetic_energy_and_motion": "Ga 66%, Te 33%; stretches Ga–Te"}], "optical_modes_by_where_symmetry_allows_them": {"Raman": "2A1 + 2B1", "Raman and infrared": "4B2 + 6E", "neither Raman nor infrared": "A2"}, "mean_electronic_permittivity": 10.37}, "ground_state": {"method": "r²SCAN+rVV10", "program": "dft", "energy_above_hull_meV_per_atom": 32, "magnetic_order": "none"}, "notes_on_the_results": {"notes": ["Its lines under 50 cm⁻¹ aren't counted among the strongest, in the shares or in the efficiencies. They lie close to the laser's own line, and their areas go nearly as the inverse square of an unsure frequency. As calculated, and in percent of the strongest line above 50 cm⁻¹, those areas are 17 at 33 and 23 at 46 cm⁻¹.", "In the vibration at 140 cm⁻¹, with the largest move of an atom taken as 0.1 Å, the first-order changes of length include +0.08 Å for Ga–Te (2.63 Å long) and −0.08 Å for Au–Te (2.71 Å long).", "With a least direct gap of only 0.85 eV in r²SCAN+rVV10, the Raman strengths are rough, and in our test a gap of 1.2 eV gave ZnO the wrong strongest line. They grow fast as a gap narrows, so any error in the gap shows in them, and a laser of 2.33 eV that is near the real gap, or above it, gives other strengths, by resonance.", "Polar modes are given at their transverse frequencies, with only the Raman area that is scattered within about 15 cm⁻¹ of those. Their longitudinal and oblique waves scatter at other frequencies, up to 220 cm⁻¹, and are left out of the lines, the total and the shares."]}, "run_times": {"this_property": ["r²SCAN+rVV10 finite-difference Γ-point phonons with their ground state (8 atoms, 5×5×5 k-mesh): 56 s on 16 vCPUs (AMD EPYC).", "r²SCAN DFPT permittivity and Born charges with their ground state (8 atoms, 5×5×5 k-mesh, 7×7×7 k-mesh for the density and further k-points of its own for the field's response): 95 s on 16 vCPUs (AMD EPYC).", "r²SCAN DFPT Raman tensors and χ⁽²⁾ with their ground state (8 atoms, 4×4×4 k-mesh, 7×7×7 k-mesh for the density and further k-points of its own for the field's response): 7.4 min on 16 vCPUs (AMD EPYC).", "Together these used 2.6 vCPU-hours."]}}